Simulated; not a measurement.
{"formula": "Y6RhS4", "space_group": "Cmcm", "property": "orbital make-up of the electronic states", "method": {"name": "r²SCAN, with Löwdin's projections of the states", "program": "our DFT code", "known_error": "In our tests on 61 crystals, our DFT code and VASP agreed within 0.05 eV on a centre and 1 point on a share nine times in ten, but another choice of orbitals often changes a share by 10 to 60% of itself, and typically moves a centre by 0.1 eV, or by 0.3 for an early metal's d and 0.7 for a metal's p."}, "notes": ["Our DFT code projects the states on free atoms' orbitals, made orthogonal by Löwdin's method, and our own script averages over energy, so counts and shares are approximate.", "A shell's centre is the mean energy of the middle 80% of its filled states, over all its element's atoms, and its marks are the means around their 10% and 90% points. Its count includes its share of the bonds, so a formally empty shell has one too.", "Energies are from the Fermi level, and states are counted down to −12 eV, or −17 for Y 4d and S 3p. A shell may have gaps between its marks, so its centre is a mean and needn't be a level. Weight in a distant band can pull a mark far out, and the centre too.", "Densities of states are of both spins, and are converged to about 5%, except beside narrow peaks and in dips. Those at the Fermi level are averaged over about 0.1 eV, so beside a steep edge they take in its tail.", "The rest of the states lies in shells that aren't named, such as most elements' outer s, or in no orbital, as between the atoms. Most metals' empty p shells aren't projected on, so their neighbours' counts and shares take in part of that weight.", "The d shell of Y is wide enough to take in part of the neighbours' states, so its weight in the filled states and at the Fermi level can be too high."], "caution": "The crystal's structure or ground state is in some doubt; see the notes after the results.", "values": {"filled_shells": {"Y 4d": {"electrons_per_atom": 2.1, "centre_eV": -3.04, "lower_mark_eV": null, "upper_mark_eV": -0.3}, "Rh 4d": {"electrons_per_atom": 8.4, "centre_eV": -2.36, "lower_mark_eV": -2.7, "upper_mark_eV": -1.8}, "S 3p": {"electrons_per_atom": 4.6, "centre_eV": -5.34, "lower_mark_eV": -6.4, "upper_mark_eV": -4.4}}, "states_at_the_fermi_level_per_eV_per_atom": 0.43, "mean_states_per_eV_per_atom_in_ranges_from_the_fermi_level": {"−1.5 to 0 eV": 0.43, "−0.3 to 0 eV": 0.46, "0 to 0.3 eV": 0.48, "0 to 1.5 eV": 0.6}, "shares_at_the_fermi_level_percent": {"Y 4d": 75, "Rh 4d": 7, "S 3p": 6, "the rest": 13}, "states_at_the_fermi_level_per_eV_per_atom_of_its_element": {"Y 4d": 0.59, "Rh 4d": 0.32, "S 3p": 0.065}}, "structure": {"cell": {"a": 3.839, "b": 12.903, "c": 20.159}, "sites": [["Y", "4a", 0, 0, 0], ["Y", "4c", 0, 0.1763, 0.25], ["Y", "8f", 0, 0.273, 0.5883], ["Y", "8f", 0, 0.4407, 0.1665], ["Rh", "4c", 0, 0.8309, 0.25], ["S", "8f", 0, 0.0856, 0.1236], ["S", "8f", 0, 0.36, 0.0384]], "relaxed_in": "r²SCAN", "starting_structure": "a guess, made by putting other elements into another crystal's structure, and relaxing or resizing it with learned potentials"}, "ground_state": {"method": "r²SCAN", "program": "our DFT code", "energy_above_hull_meV_per_atom": 0, "magnetic_order": "ferromagnetic", "kind_of_order_is_decided_in_this_method": false}, "notes_on_the_results": {"notes": ["Part of Y 4d lies far down, among the s bands, which pull its lower mark down to −9.3 eV, so that isn't given as a value.", "Within 1.5 eV of the Fermi level the density of states, per eV and atom and averaged over about 0.1 eV, is highest (0.80) at the upper end of that range. Within 1.5 eV of the Fermi level it is lowest (0.15) at the lower end of that range.", "The remaining notes are on the crystal's structure and ground state.", "The magnetic order is undecided, since no order with opposed spins was tried. DFT often gives a metal weak moments that the real one lacks, so this one's may not be real."]}, "run_times": {"this_property": ["Our DFT code, r²SCAN single point with density of states, 3 runs (22 atoms, 1,296-point k-mesh for the density of states, spin-polarised): from 6.9 min (300 k-points) to 10 min (675 k-points) on 16 vCPUs (AMD EPYC), summing to 27 min."]}}